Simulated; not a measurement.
{"interface": "coherent interface of C54 TiSi2(001) with Al-terminated α-Al2O3(0001)", "series": ["Clean interfaces of C54 TiSi2(001) with liners and caps", "Clean interfaces of conductors with Al-terminated α-Al2O3(0001)"], "method": "Plane-wave PAW r²SCAN, at 0 K, with a smooth cutoff centred on 540 eV. The cell is a slab of 173 atoms and 79 Å², with one interface, a dipole correction and 10 Å of vacuum (13 Å in its single points). Its outer faces are bare and free, since a second interface, or a face of the oxide that is held as cut, trades charge with the first across so thin an oxide. The wire, TiSi2, has its own lattice, and its partner is strained to fit. All atoms were relaxed with 3×3 k-points in the plane and 0.25 eV of Gaussian smearing. The works are from single points with 5×5 k-points and 0.2 eV, extrapolated to no smearing, each with a search for lower electronic states, magnetic ones included. A parted cell has 13 Å of vacuum at its cut and 10 Å between its outer faces, and was shaken and relaxed, with one atom of each slab held. No reconstruction of a bare face was searched for. r²SCAN+rVV10, PBEsol and RPBE are single points on those structures, scaled to their own volumes of TiSi2.", "search": "The learned potentials PET-MAD-XS and PET-MAD proposed forms of a slab, in six independent searches. They made 168 relaxations and 336 short anneals, over translations of one crystal and over the number of TiSi2 formula units at the interface. DFT's low forms then had 88 anneals of 20 or 40 ps on another learned potential. Those forms include 8 from our other searches of this interface, which had the oxide's back face held as cut, or a thicker oxide. The orientation and the partner's termination were chosen, and not searched. The interface was kept sharp, so mixing and reaction weren't tried. The wire's termination was chosen too, and it kept its formula, though a real interface may be richer in one of its elements. r²SCAN relaxed 66 of the forms. The lowest (on the finer mesh, where several were close), or a more symmetric one within 0.03 eV of it, was given the wire's other layers, shaken and relaxed again. So were 5 rivals, and the choice was made again among those. Exchanges of the wire's unlike atoms, as the potential proposed, then gave nothing over 0.05 eV lower.", "known_errors": "The wire's thickness wasn't tested. A real liner is often amorphous, off its formula or mixed with the wire, and a small cell has no widely spaced misfit dislocations.", "lab_check": "This sort missed its lab check, of works of adhesion. Differences between pairs were off by 1.35 J/m², or 143% of their measured size. Ours was the weakest of the one to three interfaces that we calculated for a pair. Those are at 0 K, and their bare faces can be far more reactive than real ones, while most measurements were made hot.", "doubts": ["Some of these results are doubtful; see the notes after them."], "works": {"about": "The work of adhesion parts the two materials, and leaves a perfect face of TiSi2, for which any atoms come from or go to its bulk. Where the interface had moved the partner's atoms far, its face was also relaxed as cut, and the lower one counts. The work of separation leaves each face with the atoms that it had at the interface, in the nearest minimum, which needn't be their lowest. The last work parts the wire itself, and leaves its 9 nearest atoms in the cell on the partner, in the nearest minimum. The cut just behind its first, partial layer wasn't tried, and may be weaker.", "work_of_adhesion_J_m2": {"r²SCAN": 1.21, "r²SCAN+rVV10": 1.54, "PBEsol": 1.1, "RPBE": 0.66}, "work_of_separation_J_m2": {"r²SCAN": 1.56, "r²SCAN+rVV10": 1.94, "PBEsol": 1.66, "RPBE": 1.02}, "work_of_parting_within_the_wire_J_m2": {"r²SCAN": 2.36, "r²SCAN+rVV10": 2.72, "PBEsol": 2.6, "RPBE": 1.93}, "weaker_cut_by_the_works_of_separation_and_of_parting": {"between the materials": ["r²SCAN", "r²SCAN+rVV10", "PBEsol", "RPBE"]}}, "r²SCAN": {"surface_cells_of_wire_and_partner": [1, 1], "angle_between_their_shortest_lattice_vectors_deg": 0.1, "wire_strain_percent": 0, "partner_principal_strains_percent": [0.4, -0.2], "wire_thickness_A": 15.6, "partner_thickness_A": 7.3, "wire_atoms_in_a_full_layer": 12, "wire_atoms_added_at_the_interface": 9, "wires_outer_layers": [{"atoms": 3, "spacing_from_the_partners_first_layer_A": 1.13}, {"atoms": 6, "spacing_from_the_partners_first_layer_A": 2.18}], "pairs_across_the_interface": {"Si-Al": {"shortest_A": 2.51, "within_2.78_A": {"pairs_per_nm2": 7.6, "mean_A": 2.55}}, "Si-O": {"shortest_A": 2.8}, "Ti-Al": {"shortest_A": 2.86, "within_3.37_A": {"pairs_per_nm2": 15.3, "mean_A": 3.0}}, "Ti-O": {"shortest_A": 2.15, "within_2.71_A": {"pairs_per_nm2": 11.4, "mean_A": 2.26}}}, "thicknesses": "They're between each material's outermost atoms.", "layers": {"the wire's first layer": {"Ti": {"atoms": 3, "bader_charge_e": 1.47, "hirshfeld_moment_muB": 0.24, "mean_size_of_those_moments_muB": 0.62, "range_of_heights_A": 0.18}}, "the wire's second layer": {"Si": {"atoms": 6, "bader_charge_e": -0.85, "hirshfeld_moment_muB": 0.01, "range_of_heights_A": 0.24}}, "the partner's first layer": {"Al": {"atoms": 4, "bader_charge_e": 2.49, "hirshfeld_moment_muB": 0.01, "range_of_heights_A": 0.06}}, "the wire's middle": {"Si": {"atoms": 16, "bader_charge_e": -0.61, "hirshfeld_moment_muB": 0.0}, "Ti": {"atoms": 8, "bader_charge_e": 1.25, "hirshfeld_moment_muB": 0.0}}, "the partner's middle": {"Al": {"atoms": 8, "bader_charge_e": 2.59, "hirshfeld_moment_muB": 0.0}, "O": {"atoms": 24, "bader_charge_e": -1.73, "hirshfeld_moment_muB": 0.0}}}, "work_functions_of_the_bare_faces_eV": {"wire": 3.81}, "sum_of_the_sizes_of_the_atoms_moments_muB": {"joined, with its bare outer faces": 2.5, "parted between the materials": 0.0, "parted within the wire": 2.8}, "with_more_or_fewer_of_the_wires_atoms": {"about": "These are on the relaxations' mesh, with atoms taken from or given to bulk TiSi2. The search's slabs have only about 8 Å of the wire, with a free face, and could slide and rebuild.", "lowest_slab_found_by_atoms_added_eV": {"-6": 0.8, "-3": 0.64, "0": 0.31, "+6": 0.18, "+9": 0.0, "+12": 0.62, "+15": 2.16}, "the_likeliest_of_those_with_the_whole_wire_eV": {"0": 0.41, "+6": 0.17, "+9": 0.0, "+12": 0.56}}}, "structure": {"about": "The slab's repeat, relaxed in r²SCAN, in Å. The interface is at z = 16.92, with the wire below it, and x is the wire's [110].", "cell": [[9.515, 0.0, 0.0], [4.715, 8.265, 0.0], [0.0, 0.0, 33.843]], "atoms": ["Si 11.806 4.423 1.210", "Si 4.833 5.660 1.212", "Si 9.596 5.663 1.212", "Si 7.058 4.423 1.215", "Si 4.991 0.107 1.263", "Si 6.935 1.710 1.265", "Si 0.237 0.108 1.266", "Si 2.181 1.713 1.266", "Ti 4.669 2.953 1.267", "Ti 7.219 7.132 1.268", "Ti 11.976 7.130 1.269", "Ti 9.427 2.955 1.270", "Ti 8.343 0.909 3.306", "Ti 3.586 0.909 3.307", "Si 3.502 3.673 3.373", "Si 13.143 6.411 3.375", "Si 8.387 6.410 3.375", "Si 8.260 3.674 3.377", "Si 10.706 7.763 3.405", "Si 5.940 2.321 3.405", "Si 5.948 7.764 3.406", "Si 10.697 2.320 3.407", "Ti 10.702 5.042 3.427", "Ti 5.943 5.042 3.427", "Si 3.610 2.292 5.497", "Si 8.369 2.294 5.497", "Si 8.279 7.791 5.497", "Si 13.036 7.789 5.497", "Ti 5.967 0.911 5.521", "Ti 1.207 0.908 5.523", "Ti 3.564 5.040 5.528", "Ti 8.323 5.043 5.531", "Si 10.672 3.646 5.545", "Si 10.730 6.437 5.545", "Si 5.914 3.649 5.546", "Si 5.972 6.436 5.547", "Si 4.738 1.588 7.639", "Ti 7.151 2.970 7.640", "Ti 2.392 2.977 7.641", "Si 2.437 0.227 7.641", "Si 7.190 0.227 7.641", "Ti 9.500 7.106 7.642", "Si 9.501 1.596 7.645", "Ti 4.737 7.118 7.645", "Si 4.790 4.368 7.650", "Si 7.098 5.726 7.651", "Si 11.860 5.724 7.651", "Si 9.545 4.361 7.655", "Si 2.356 1.572 9.740", "Si 7.171 4.378 9.744", "Si 4.834 0.238 9.749", "Si 4.702 5.717 9.755", "Si 11.885 4.395 9.773", "Si 7.158 1.555 9.774", "Si 9.532 0.268 9.776", "Si 9.512 5.690 9.778", "Ti 4.764 2.977 9.784", "Ti 11.882 7.109 9.788", "Ti 9.521 2.977 9.797", "Ti 7.124 7.111 9.800", "Ti 3.595 0.907 11.847", "Si 6.032 2.202 11.857", "Ti 5.945 5.060 11.858", "Si 3.494 3.754 11.862", "Si 5.842 7.889 11.882", "Si 8.399 6.330 11.883", "Si 1.334 2.312 11.918", "Si 8.189 3.643 11.919", "Si 10.589 7.746 11.933", "Si 13.167 6.471 11.938", "Ti 10.691 5.024 11.992", "Ti 8.353 0.935 11.999", "Si 9.507 2.973 13.808", "Si 3.687 2.389 13.848", "Si 5.909 3.590 13.856", "Si 8.273 7.700 13.880", "Si 6.059 6.560 13.886", "Si 11.862 7.096 13.941", "Ti 5.827 0.955 14.162", "Ti 3.695 4.986 14.163", "Ti 1.358 0.882 14.200", "Ti 8.178 5.084 14.224", "Si 10.687 5.004 14.751", "Si 8.365 0.940 14.759", "Si 4.575 7.186 15.550", "Si 9.692 6.988 15.562", "Si 2.328 3.109 15.608", "Si 7.134 2.762 15.627", "Si 3.549 0.912 15.791", "Si 5.849 5.025 15.794", "Ti 9.481 2.867 16.605", "Ti 7.110 7.054 16.725", "Ti 4.738 2.910 16.787", "Al 7.087 4.192 17.812", "Al 4.790 0.015 17.825", "Al 14.174 8.210 17.841", "Al 11.855 4.187 17.873", "O 8.736 1.510 18.287", "O 8.781 4.090 18.338", "O 6.367 8.227 18.382", "O 10.952 2.751 18.431", "O 4.021 4.094 18.431", "O 8.542 6.905 18.445", "O 11.062 5.609 18.447", "O 6.398 0.001 18.464", "O 6.192 2.792 18.469", "O 4.016 1.534 18.485", "O 6.366 5.674 18.501", "O 13.365 6.868 18.542", "Al 7.123 1.408 19.274", "Al 9.478 5.537 19.282", "Al 2.366 1.406 19.288", "Al 4.726 5.545 19.345", "Al 11.841 6.918 19.579", "Al 9.507 2.779 19.669", "Al 7.103 6.909 19.735", "Al 4.744 2.775 19.752", "O 7.861 2.685 20.540", "O 0.891 1.387 20.557", "O 7.869 0.152 20.571", "O 10.199 6.807 20.576", "O 10.205 4.249 20.585", "O 3.103 0.140 20.585", "O 8.022 5.517 20.586", "O 3.077 2.684 20.594", "O 3.256 5.523 20.604", "O 5.464 4.265 20.609", "O 5.661 1.416 20.625", "O 5.472 6.812 20.635", "Al 9.495 0.023 21.446", "Al 4.760 0.016 21.446", "Al 11.855 4.168 21.451", "Al 7.116 4.148 21.456", "Al 7.125 1.391 21.886", "Al 9.485 5.537 21.888", "Al 2.365 1.406 21.900", "Al 4.717 5.539 21.917", "O 8.735 7.002 22.768", "O 8.758 1.311 22.769", "O 6.392 2.869 22.770", "O 11.133 2.869 22.772", "O 8.589 4.162 22.773", "O 6.232 0.025 22.778", "O 11.112 5.435 22.779", "O 3.999 1.307 22.779", "O 1.473 0.039 22.781", "O 13.490 7.007 22.782", "O 6.360 5.437 22.788", "O 3.832 4.160 22.790", "Al 9.495 2.777 23.779", "Al 11.852 6.909 23.782", "Al 7.096 6.909 23.783", "Al 4.739 2.775 23.783", "Al 4.754 0.021 24.047", "Al 9.511 0.022 24.050", "Al 7.113 4.156 24.052", "Al 11.870 4.152 24.054", "O 10.347 6.972 24.918", "O 5.446 1.440 24.918", "O 7.992 2.840 24.919", "O 5.590 6.971 24.921", "O 10.295 4.052 24.922", "O 12.652 8.187 24.922", "O 10.200 1.441 24.922", "O 7.896 8.183 24.922", "O 3.232 2.836 24.923", "O 7.805 5.573 24.924", "O 12.559 5.573 24.925", "O 5.539 4.050 24.925", "Al 2.367 1.393 25.060", "Al 7.127 1.397 25.061", "Al 9.487 5.527 25.064", "Al 4.727 5.526 25.067"]}, "notes_on_the_results": {"doubts": ["The searches didn't all end on one form, so a lower one may have been missed.", "The slab has an electronic state 0.11 eV below the one in which it was relaxed. The works take that state, with no new relaxation.", "For the slab the DFT code warned of lost_moment (in PBEsol).", "For the parted cell the DFT code warned of lost_moment (in PBEsol)."]}, "run_times": ["r²SCAN relaxation of a bulk crystal, in the DFT code, 2 runs (24 to 30 atoms): 15 to 123 s each on 8 vCPUs (AMD EPYC).", "search for the interface's forms with the learned potentials PET-MAD-XS and PET-MAD, 6 runs (128 atoms): 833 to 2,035 s each on 16 vCPUs (AMD EPYC).", "r²SCAN relaxation, in the DFT code, 71 runs (122 to 176 atoms): 45 to 605 s each on 32 vCPUs (AMD EPYC, Intel Xeon).", "r²SCAN relaxation, in the DFT code, 6 runs (128 to 173 atoms): 13 to 47 s each on one H100.", "anneals by molecular dynamics, and relaxations with a learned potential, and not DFT, 14 runs (122 to 140 atoms): 157 to 1,159 s each on one shared H100.", "r²SCAN single point, in the DFT code, 6 runs (137 to 173 atoms): 82 to 9,141 s each on 32 vCPUs (AMD EPYC, Intel Xeon).", "r²SCAN single point, in the DFT code, 7 runs (134 to 173 atoms): 12 to 140 s each on one H100.", "search for rearranged first layers with the learned potential PET-MAD (173 atoms): 212 s on 16 vCPUs (Intel Xeon).", "search for exchanges of unlike atoms with the learned potential PET-MAD (173 atoms): 397 s on 16 vCPUs (AMD EPYC).", "r²SCAN+rVV10 relaxation of a bulk crystal, in the DFT code (24 atoms): 156 s on 8 vCPUs (AMD EPYC).", "r²SCAN+rVV10 single point, in the DFT code, 3 runs (173 atoms): 64 to 121 s each on one H100.", "PBEsol relaxation of a bulk crystal, in the DFT code (24 atoms): 103 s on 8 vCPUs (AMD EPYC).", "PBEsol single point, in the DFT code, 3 runs (173 atoms): 37 to 65 s each on one H100.", "RPBE relaxation of a bulk crystal, in the DFT code (24 atoms): 131 s on 8 vCPUs (AMD EPYC).", "RPBE single point, in the DFT code, 3 runs (173 atoms): 39 to 79 s each on one H100.", "r²SCAN+rVV10 single point, in the DFT code (164 atoms): 3,077 s on 32 vCPUs (Intel Xeon).", "PBEsol single point, in the DFT code (164 atoms): 1,163 s on 32 vCPUs (Intel Xeon).", "RPBE single point, in the DFT code (164 atoms): 1,122 s on 32 vCPUs (Intel Xeon)."]}